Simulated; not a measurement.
{"material": "P2₁/c La₂SiO₅(10-1) on P4₁2₁2 TeO₂(100)", "family": "junctions of semiconductors and insulators", "design": {"substrate": "TeO2", "film": "La2SiO5", "fit": 1}, "method": "One abrupt interface between two stoichiometric slabs in vacuum, at 0 K, with the film strained to the substrate. Indices are on the axes of each space group's standard setting. Each crystal was relaxed beforehand in r²SCAN+rVV10 in VASP. The learned potential PET-MAD ranked its faces and endings, and with D3 chose the arrangement, and but for magnetic metals and some other magnets set the film's thinning and inner displacements and each slab's far face, which DFT holds as they are. r²SCAN+rVV10 in our DFT code (PAW, 480 eV, dipole correction) relaxed up to 6 Å on each side of the interface, and the same atoms of each slab alone, for up to three pairs of endings. The values are those of the pair with the highest work of separation less the cost of its two cuts, which is the potential's less what the bare slabs gain in DFT. Band edges are those of the unstrained bulk crystals in HSE06, plus any spin–orbit shift from r²SCAN in VASP, lined up by the atoms' potentials in each slab's middle, and followed to the interface along any field there.", "check_against_measurements": {"summary": "The valence offsets were compared with published measurements on 103 pairs, whatever face was measured, and the conduction offsets on 40, many of them derived from measured gaps. They were 0.91 and 0.93 eV off (root mean square). Half of the valence offsets were within 0.38 eV, but 19 missed by over 1 eV, and the worst by 3.9 eV. Sorted afterwards, those with a face that is said to be made neutral by a partly filled plane, or with a warning of a field, did no better than predicting no change, and those with a gap of over 6 eV were about 1.2 eV off. The work and the dipole are unchecked. About a fifth of the library was added after this comparison: most of its magnets, ordered alloys and semimetals, every crystal of over 24 atoms, and those with Pr, Nd or a noble gas.", "properties": {"valence offset": {"bar": "missed, with a mean error in a change of 0.92 eV, against a bar of 0.35 and 1.76 for predicting no change", "least_change_taken_as_resolved": "0.95 eV"}, "conduction offset": {"bar": "missed, with a mean error in a change of 0.70 eV, against a bar of 0.35 and 1.42 for predicting no change", "least_change_taken_as_resolved": "0.95 eV"}}}, "warnings": ["Only those faces of La₂SiO₅ that have small cells were tried, so it may have one of lower energy.", "Nothing tests how far the two crystals would react in time, or whether this interface could be grown. Other faces, endings or oxygen contents can give very different values."], "caution": "Some of these results are doubtful; see the notes after them.", "substrate": {"formula": "TeO2", "space_group": "P4_12_12", "lattice_lengths_A": [4.776, 4.776, 7.6], "face": "(100)", "cells_in_the_ending": 1, "outer_planes_before_relaxing": "Te, O at 0.5 Å, O₂ at 1.1 Å, O at 1.6 Å (the cut goes through a plane of Te₂, and leaves it partly filled, with Te)", "on_the_relaxed_bare_face": "each element's outermost atom lies at a depth of 0.0 Å for Te and 0.2 Å for O", "hse06_gap_eV": 4.13, "r2scan_rvv10_gap_without_spin_orbit_coupling_eV": 3.46, "spin_orbit_coupling_included": true, "bare_ionisation_energy_eV": 6.54, "bare_electron_affinity_eV": 2.41}, "film": {"formula": "La2SiO5", "space_group": "P2_1/c", "lattice_lengths_A": [9.279, 7.502, 7.012], "face": "(10-1)", "cells_in_the_ending": 1, "outer_planes_before_relaxing": "O₂, O₃ at 0.4 Å, La₂Si at 1.0 Å, La₂Si at 1.3 Å", "on_the_relaxed_bare_face": "each element's outermost atom lies at a depth of 0.0 Å for O, 0.9 Å for La and 1.0 Å for Si", "note": "The lattice lengths are the unstrained crystal's, and the bare levels the strained film's.", "hse06_gap_eV": 6.24, "r2scan_rvv10_gap_without_spin_orbit_coupling_eV": 5.07, "spin_orbit_coupling_included": true, "bare_ionisation_energy_eV": 6.97, "bare_electron_affinity_eV": 0.73}, "fit": "1 cell of La₂SiO₅(10-1) on 2 of TeO₂(100), with [010] along [001], in 72.6 Å² and 192 atoms; the film is strained by +1.3% and −1.3% in the plane and +0.3% along its normal", "values": {"valence_offset_eV": -0.34, "conduction_offset_eV": 1.78, "work_of_separation_J_per_m2": 0.77, "shortest_distance_across_A": 2.13, "interface_dipole_eV": 0.09, "alignment": "straddling (type I), with the lower conduction edge in TeO₂ and the higher valence edge in TeO₂"}, "standard_errors": {}, "definitions": {"valence_offset_eV": "The film's valence edge less the substrate's.", "conduction_offset_eV": "The film's conduction edge less the substrate's.", "work_of_separation_J_per_m2": "The energy to part the interface into two relaxed slabs, with the film still strained.", "shortest_distance_across_A": "The shortest distance between an atom of the substrate and one of the film.", "interface_dipole_eV": "How far joining raises the film's levels against the substrate's, from where a common vacuum level puts them."}, "search": ["the learned potential PET-MAD, with D3's dispersion, relaxed 32 placings, and has a work of separation of 0.80 J/m² for this one", "TeO₂ ends, before relaxing and in one cell of its face, in Te, O at 0.5 Å, O₂ at 1.1 Å, O at 1.6 Å (the cut goes through a plane of Te₂, and leaves it partly filled, with Te)", "La₂SiO₅ ends, before relaxing and in one cell of its face, in O₂, O₃ at 0.4 Å, La₂Si at 1.0 Å, La₂Si at 1.3 Å"], "other_endings": [], "bonding": "shortest distance across 2.13 Å (O–Te, the film's atom first); contacts within 1.17 times their covalent radii and 0.7 Å of both atoms' shortest: O–Te 1.4 per nm² at 2.13 Å, La–O 5.5 per nm² at 2.51–2.81 Å", "structure": {"cell_A": [[0.0, 7.6, 0.0], [-9.552, 0.0, 0.0], [0.0, 0.0, 51.2]], "symbols": "Te O O O O Te Te O O O O Te Te O O O O Te Te O O O O Te Te O O O O Te Te O O O O Te Te O O O O Te Te O O O O Te Te O O O O Te Te O O O O Te Te O O O O Te Te O O O O Te Te O O O O Te Te O O O O Te Te O O O O Te Te O O O O Te O O O O O La La Si Si La La O O O O O O O O O O La La Si Si La La O O O O O O O O O O La La Si Si La La O O O O O O O O O O La La Si Si La La O O O O O O O O O O La La Si Si La La O O O O O O O O O O La La Si Si La La O O O O O", "substrate_atoms": 96, "positions_from_the_learned_potential_A": [[-0.1, 7.51, 6.59], [-1.59, 6.4, 6.77], [-3.12, 4.14, 7.56], [-0.72, 1.51, 7.33], [-3.89, 6.99, 8.15], [-2.53, 5.55, 8.55], [-2.3, 2.03, 8.8], [-1.15, 3.41, 9.39], [-4.05, 5.25, 9.98], [-1.66, 0.58, 9.89], [-3.53, 2.41, 10.45], [-4.66, 3.82, 11.05], [-0.13, 0.01, 11.21], [-1.26, 6.19, 11.76], [-3.04, 4.29, 12.31], [-0.66, 1.41, 12.39], [-3.62, 7.11, 12.89], [-2.5, 5.7, 13.44], [-2.28, 1.9, 13.65], [-1.16, 3.31, 14.2], [-4.12, 5.21, 14.7], [-1.73, 0.49, 14.78], [-3.54, 2.39, 15.28], [-4.67, 3.8, 15.82], [-0.11, 0.0, 16.04], [-1.23, 6.19, 16.59], [-3.04, 4.29, 17.09], [-0.66, 1.41, 17.17], [-3.62, 7.11, 17.66], [-2.5, 5.7, 18.21], [-2.28, 1.9, 18.43], [-1.16, 3.31, 18.98], [-4.12, 5.21, 19.48], [-1.73, 0.49, 19.55], [-3.55, 2.34, 20.08], [-4.64, 3.8, 20.63], [-0.16, 0.06, 20.81], [-1.07, 6.12, 21.38], [-2.93, 4.29, 21.76], [-0.78, 1.27, 22.13], [-3.37, 7.28, 22.28], [-2.53, 5.73, 22.94], [-2.19, 1.69, 23.61], [-0.65, 2.87, 24.08], [-4.25, 5.37, 23.88], [-1.9, 0.32, 24.8], [-3.33, 2.91, 25.21], [-4.85, 4.03, 25.13], [-4.88, 7.51, 6.59], [-6.37, 6.4, 6.77], [-7.9, 4.14, 7.56], [-5.49, 1.51, 7.33], [-8.67, 6.99, 8.15], [-7.31, 5.55, 8.55], [-7.08, 2.03, 8.8], [-5.93, 3.41, 9.39], [-8.83, 5.25, 9.98], [-6.43, 0.58, 9.89], [-8.31, 2.41, 10.45], [-9.44, 3.82, 11.05], [-4.91, 0.01, 11.21], [-6.03, 6.19, 11.76], [-7.82, 4.29, 12.31], [-5.43, 1.41, 12.39], [-8.4, 7.11, 12.89], [-7.27, 5.7, 13.44], [-7.05, 1.9, 13.65], [-5.93, 3.31, 14.2], [-8.9, 5.21, 14.7], [-6.51, 0.49, 14.78], [-8.32, 2.39, 15.28], [-9.44, 3.8, 15.82], [-4.88, 0.0, 16.04], [-6.01, 6.19, 16.59], [-7.82, 4.29, 17.09], [-5.43, 1.41, 17.17], [-8.4, 7.11, 17.66], [-7.27, 5.7, 18.21], [-7.05, 1.9, 18.43], [-5.93, 3.31, 18.98], [-8.9, 5.21, 19.48], [-6.51, 0.49, 19.55], [-8.33, 2.35, 20.11], [-9.42, 3.82, 20.64], [-4.87, 7.56, 20.76], [-5.82, 6.07, 21.39], [-7.7, 4.33, 21.74], [-5.52, 1.25, 22.04], [-8.0, 7.35, 22.31], [-7.29, 5.71, 22.98], [-7.04, 1.65, 23.23], [-5.77, 3.12, 23.69], [-9.1, 5.45, 23.74], [-6.66, 0.59, 24.68], [-8.06, 3.79, 25.71], [-0.21, 4.34, 25.24], [-2.51, 2.33, 44.61], [-8.65, 5.65, 44.32], [-6.12, 4.49, 44.2], [-1.17, 7.46, 44.11], [-6.12, 0.71, 43.97], [-1.15, 4.35, 43.76], [-4.78, 2.59, 43.67], [-1.94, 1.17, 43.59], [-7.53, 4.84, 43.47], [-4.81, 6.47, 43.29], [-8.4, 0.3, 43.3], [-3.34, 4.58, 42.98], [-8.28, 3.56, 42.85], [-3.28, 0.74, 42.72], [-0.87, 2.02, 42.66], [-7.06, 5.99, 42.36], [-0.99, 4.91, 41.47], [-7.19, 1.35, 41.18], [-4.8, 2.66, 41.18], [-9.27, 7.3, 41.03], [-4.62, 6.44, 40.94], [-9.23, 2.8, 40.67], [-3.29, 4.5, 40.52], [-0.44, 6.03, 40.39], [-6.12, 2.22, 40.31], [-3.26, 0.72, 40.19], [-6.88, 6.66, 40.05], [-1.96, 2.65, 39.77], [-6.84, 3.5, 39.66], [-1.77, 6.47, 39.55], [-8.94, 5.17, 39.48], [-5.55, 1.12, 39.23], [-9.09, 2.22, 38.29], [-5.7, 5.76, 38.04], [-3.32, 4.46, 37.97], [-7.79, 7.42, 37.85], [-3.16, 0.68, 37.75], [-7.78, 4.28, 37.45], [-1.82, 2.62, 37.33], [-8.54, 1.09, 37.22], [-4.65, 4.9, 37.13], [-1.81, 6.43, 37.0], [-5.39, 0.49, 36.87], [-0.49, 4.49, 36.58], [-5.39, 3.65, 36.47], [-0.32, 0.7, 36.36], [-7.49, 1.93, 36.29], [-4.1, 6.01, 36.04], [-7.65, 4.92, 35.09], [-4.25, 1.4, 34.85], [-1.88, 2.63, 34.78], [-6.35, 7.29, 34.66], [-1.7, 6.44, 34.56], [-6.35, 2.84, 34.26], [-0.38, 4.51, 34.14], [-7.1, 6.03, 34.01], [-3.21, 2.24, 33.92], [-0.37, 0.71, 33.81], [-3.97, 6.65, 33.69], [-8.58, 2.65, 33.39], [-3.96, 3.51, 33.28], [-8.43, 6.47, 33.16], [-6.05, 5.17, 33.09], [-2.65, 1.12, 32.85], [-6.2, 2.22, 31.9], [-2.79, 5.75, 31.67], [-0.38, 4.55, 31.56], [-4.89, 7.45, 31.48], [-0.26, 0.71, 31.38], [-4.87, 4.28, 31.09], [-8.46, 2.64, 30.96], [-5.64, 1.1, 30.81], [-1.73, 4.93, 30.72], [-8.49, 6.48, 30.52], [-2.52, 0.49, 30.51], [-7.13, 4.54, 30.24], [-2.43, 3.61, 30.13], [-6.94, 0.68, 29.93], [-4.55, 1.98, 29.96], [-1.25, 6.05, 29.62], [-4.63, 4.96, 28.84], [-1.29, 1.36, 28.54], [-8.43, 2.62, 28.49], [-3.44, 7.42, 28.24], [-8.47, 6.37, 28.04], [-3.33, 2.92, 27.92], [-6.99, 4.52, 27.86], [-4.2, 6.1, 27.72], [-0.16, 2.14, 27.65], [-6.92, 0.76, 27.16], [-1.15, 6.85, 27.23], [-5.52, 2.66, 27.09], [-0.97, 3.38, 27.01], [-5.62, 6.42, 27.0], [-3.15, 5.27, 26.79], [-9.22, 1.04, 26.57]], "relaxed_positions_A": [[-0.1, 7.51, 6.59], [-1.59, 6.4, 6.77], [-3.12, 4.14, 7.56], [-0.72, 1.51, 7.33], [-3.89, 6.99, 8.15], [-2.53, 5.55, 8.55], [-2.3, 2.03, 8.8], [-1.15, 3.41, 9.39], [-4.05, 5.25, 9.98], [-1.66, 0.58, 9.89], [-3.53, 2.41, 10.45], [-4.66, 3.82, 11.05], [-0.13, 0.01, 11.21], [-1.26, 6.19, 11.76], [-3.04, 4.29, 12.31], [-0.66, 1.41, 12.39], [-3.62, 7.11, 12.89], [-2.5, 5.7, 13.44], [-2.28, 1.9, 13.65], [-1.16, 3.31, 14.2], [-4.12, 5.21, 14.7], [-1.73, 0.49, 14.78], [-3.54, 2.39, 15.28], [-4.67, 3.8, 15.82], [-0.11, 0.0, 16.04], [-1.23, 6.19, 16.59], [-3.04, 4.29, 17.09], [-0.66, 1.41, 17.17], [-3.62, 7.11, 17.66], [-2.5, 5.7, 18.21], [-2.28, 1.9, 18.43], [-1.16, 3.31, 18.98], [-4.12, 5.21, 19.48], [-1.73, 0.49, 19.55], [-3.56, 2.34, 20.06], [-4.62, 3.8, 20.64], [-0.15, 0.05, 20.81], [-1.07, 6.12, 21.38], [-2.92, 4.28, 21.74], [-0.78, 1.25, 22.12], [-3.38, 7.25, 22.25], [-2.54, 5.71, 22.94], [-2.19, 1.7, 23.6], [-0.67, 2.89, 24.07], [-4.25, 5.31, 23.84], [-1.9, 0.33, 24.77], [-3.34, 2.89, 25.18], [-4.86, 4.01, 25.14], [-4.88, 7.51, 6.59], [-6.37, 6.4, 6.77], [-7.9, 4.14, 7.56], [-5.49, 1.51, 7.33], [-8.67, 6.99, 8.15], [-7.31, 5.55, 8.55], [-7.08, 2.03, 8.8], [-5.93, 3.41, 9.39], [-8.83, 5.25, 9.98], [-6.43, 0.58, 9.89], [-8.31, 2.41, 10.45], [-9.44, 3.82, 11.05], [-4.91, 0.01, 11.21], [-6.03, 6.19, 11.76], [-7.82, 4.29, 12.31], [-5.43, 1.41, 12.39], [-8.4, 7.11, 12.89], [-7.27, 5.7, 13.44], [-7.05, 1.9, 13.65], [-5.93, 3.31, 14.2], [-8.9, 5.21, 14.7], [-6.51, 0.49, 14.78], [-8.32, 2.39, 15.28], [-9.44, 3.8, 15.82], [-4.88, 0.0, 16.04], [-6.01, 6.19, 16.59], [-7.82, 4.29, 17.09], [-5.43, 1.41, 17.17], [-8.4, 7.11, 17.66], [-7.27, 5.7, 18.21], [-7.05, 1.9, 18.43], [-5.93, 3.31, 18.98], [-8.9, 5.21, 19.48], [-6.51, 0.49, 19.55], [-8.33, 2.36, 20.09], [-9.4, 3.82, 20.64], [-4.87, 7.55, 20.76], [-5.83, 6.07, 21.37], [-7.71, 4.32, 21.74], [-5.52, 1.23, 22.05], [-8.01, 7.33, 22.29], [-7.3, 5.69, 22.97], [-7.04, 1.64, 23.22], [-5.8, 3.11, 23.71], [-9.08, 5.43, 23.74], [-6.68, 0.58, 24.67], [-8.08, 3.8, 25.71], [-0.22, 4.34, 25.23], [-2.49, 2.33, 44.61], [-8.63, 5.66, 44.33], [-6.1, 4.5, 44.2], [-1.16, 7.47, 44.11], [-6.11, 0.72, 43.97], [-1.14, 4.36, 43.76], [-4.77, 2.6, 43.68], [-1.93, 1.18, 43.59], [-7.51, 4.84, 43.47], [-4.8, 6.48, 43.3], [-8.39, 0.31, 43.3], [-3.32, 4.59, 42.98], [-8.27, 3.57, 42.85], [-3.26, 0.75, 42.73], [-0.86, 2.03, 42.67], [-7.04, 6.0, 42.37], [-0.98, 4.92, 41.48], [-7.18, 1.36, 41.18], [-4.78, 2.67, 41.18], [-9.25, 7.31, 41.04], [-4.61, 6.45, 40.95], [-9.21, 2.81, 40.67], [-3.27, 4.51, 40.53], [-0.43, 6.03, 40.4], [-6.1, 2.23, 40.31], [-3.25, 0.73, 40.2], [-6.87, 6.67, 40.06], [-1.94, 2.65, 39.77], [-6.83, 3.51, 39.67], [-1.76, 6.48, 39.55], [-8.93, 5.18, 39.48], [-5.53, 1.13, 39.24], [-9.08, 2.22, 38.29], [-5.68, 5.77, 38.05], [-3.31, 4.47, 37.98], [-7.78, 7.43, 37.86], [-3.15, 0.69, 37.75], [-7.77, 4.29, 37.46], [-1.81, 2.63, 37.33], [-8.53, 1.1, 37.23], [-4.63, 4.91, 37.13], [-1.8, 6.43, 37.0], [-5.38, 0.5, 36.88], [-0.48, 4.5, 36.58], [-5.38, 3.66, 36.48], [-0.3, 0.71, 36.36], [-7.47, 1.94, 36.3], [-4.09, 6.02, 36.05], [-7.63, 4.93, 35.1], [-4.24, 1.41, 34.85], [-1.86, 2.64, 34.78], [-6.34, 7.3, 34.66], [-1.69, 6.44, 34.56], [-6.34, 2.85, 34.27], [-0.37, 4.51, 34.15], [-7.09, 6.04, 34.02], [-3.19, 2.25, 33.92], [-0.36, 0.72, 33.81], [-3.95, 6.66, 33.69], [-8.57, 2.66, 33.39], [-3.94, 3.52, 33.29], [-8.41, 6.48, 33.17], [-6.04, 5.18, 33.1], [-2.64, 1.13, 32.85], [-6.19, 2.22, 31.91], [-2.78, 5.75, 31.66], [-0.37, 4.55, 31.56], [-4.87, 7.45, 31.46], [-0.24, 0.72, 31.37], [-4.86, 4.28, 31.1], [-8.45, 2.65, 30.97], [-5.63, 1.11, 30.81], [-1.72, 4.93, 30.72], [-8.48, 6.49, 30.55], [-2.51, 0.49, 30.52], [-7.13, 4.56, 30.23], [-2.42, 3.61, 30.13], [-6.93, 0.69, 29.92], [-4.54, 1.99, 29.95], [-1.23, 6.05, 29.62], [-4.62, 4.96, 28.82], [-1.3, 1.39, 28.52], [-8.42, 2.63, 28.48], [-3.42, 7.42, 28.23], [-8.45, 6.38, 28.03], [-3.32, 2.93, 27.93], [-6.99, 4.54, 27.86], [-4.2, 6.1, 27.71], [-0.16, 2.15, 27.64], [-6.93, 0.76, 27.16], [-1.14, 6.85, 27.25], [-5.5, 2.68, 27.02], [-0.97, 3.41, 26.99], [-5.61, 6.44, 26.99], [-3.16, 5.26, 26.76], [-9.22, 1.06, 26.56]], "largest_force_eV_per_A": 0.142}, "notes_on_the_results": {"warnings": ["TeO₂'s bare levels, and so the dipole, are those of its partly filled plane, and may be far from a real surface's. So may the line-up, where the crystals hardly bond.", "The joined cell has rearranged, moving an atom of O in TeO₂ by 1.7 Å, and another search could end elsewhere.", "The crystals have begun to react or mix, and the values include that. These atoms have lost at least half of their shortest bonds to their own crystal, and are bonded to the other: 1 O of TeO₂ (from Te to La)."]}, "run_times": ["structure search with the learned potential PET-MAD and D3 (192 atoms): 612 s on 16 vCPUs (AMD EPYC).", "r²SCAN+rVV10 potentials and edges of a bulk crystal in our DFT code, 2 runs (12 to 32 atoms): 5 to 19 s each on 16 vCPUs (AMD EPYC, Intel Xeon).", "HSE06 band edges of a bulk crystal in our DFT code (12 atoms): 10 s on 16 vCPUs (AMD EPYC).", "HSE06 band edges of a bulk crystal in our DFT code (32 atoms): 12 s on 60 vCPUs (AMD EPYC).", "r²SCAN+rVV10 relaxation of a slab in our DFT code, 3 runs (96 to 192 atoms): 73 to 597 s each on 16 vCPUs (Intel Xeon).", "r²SCAN+rVV10 single point of a slab in our DFT code, 3 runs (96 to 192 atoms): 48 to 189 s each on 16 vCPUs (Intel Xeon)."]}